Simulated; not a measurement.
{"formula": "CoNbTe5", "space_group": "Cmcm", "property": "Bader charges", "method": {"name": "r²SCAN+rVV10, with Bader's analysis of the density", "program": "our DFT code", "known_error": "In our tests on over 100 crystals, our DFT code's and VASP's mean charges of an element differed by 0.01 e in the median, and by about 0.3 e at most, in perchlorates, where our DFT code's match a calculation with all the electrons."}, "notes": ["Sites are numbered by element in the order of the structure's list, and are given only where an element's atoms differ by 0.05 e or more.", "A Bader charge is not an oxidation state: in a salt it's usually smaller, and in an alloy it also counts how the atoms share the space.", "Our own script averages the atoms' charges, and gives any maximum of the density on a bond between two like atoms of a non-metal or metalloid to those atoms.", "Electrons between the atoms, as in an electride, count as an atom's unless the density has a maximum there.", "The values leave out spin–orbit coupling."], "values": {"mean_charges_e": {"Co": 0.1, "Nb": 1.24, "Te": -0.27}, "charges_of_unlike_sites_e": {"Te1": -0.37, "Te2": -0.35, "Te3": -0.14}, "mean_basin_volumes_Å3": {"Co": 12.0, "Nb": 14.6, "Te": 31.1}}, "structure": {"cell": {"a": 3.622, "b": 13.152, "c": 15.273}, "sites": [["Co", "4a", 0, 0, 0], ["Nb", "4c", 0, 0.4838, 0.25], ["Te", "4c", 0, 0.8224, 0.25], ["Te", "8f", 0, 0.0968, 0.1416], ["Te", "8f", 0, 0.3916, 0.0712]], "relaxed_in": "r²SCAN+rVV10", "starting_structure": "a guess, made by putting other elements into another crystal's structure, and relaxing or resizing it with learned potentials"}, "ground_state": {"method": "r²SCAN+rVV10", "program": "our DFT code", "energy_above_hull_meV_per_atom": 29, "magnetic_order": "none"}, "run_times": {"this_property": ["Our DFT code, r²SCAN+rVV10 single point with Bader charges (14 atoms, 324 k-points): 32 s on 16 vCPUs (AMD EPYC)."]}}